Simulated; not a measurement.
{"series": "A film of wurtzite AlN (0001), 8 cation planes thick, at the polar bulk's lattice, between MoSi₂(110) electrodes, polarised upwards, with one N vacancy", "what_changes": "the defect's depth, from the bottom", "about": "These values are gathered from the members' own records, and the series may have further members that aren't given here. A pair of members is compared in the methods that have both. The methods disagree on it if two put it in opposite orders, each by more than any stated margin, and it's otherwise too close to tell if one is within that margin. Signs are counted likewise. A percentage is null where the mean size is within the margin. Agreement between methods doesn't show that they're right.", "quantities": [{"quantity": "the energy to make the defect, in eV, against half of N₂", "methods_and_checks": ["Each is a shorted, periodic stack at 0 K, relaxed in r²SCAN+rVV10 in VASP from one domain, with interfaces that the learned potential PET-MAD proposed. The other methods are single points on that structure. The electrodes are strained onto the film, by amounts and in cells that can differ between members. An alloy is one ordered arrangement. A stack with an electrode of pure Fe, Co or Ni has collinear spin, and any other has no spin, even if it's magnetic. A defect can trade electrons with the electrodes, and a charged one is then a sheet of charge, which can cost more than a dilute one would. These energies have no measured values to be checked against. Faces of nearly the same energy can have very different barriers, and the search can miss a lower one. Between HfO₂, Hf₀.₅Zr₀.₅O₂ and ZrO₂ on one electrode, beyond the usual shift between those films, 30% of the barriers differed by over 0.25 eV (14% of their mean), and the worst by 2.5 eV, which can reverse the change on switching. So such a difference may come from the face that was found, and not from the film or electrode."], "members": [{"member": "in the outermost layer at the bottom face", "note": "There is one in 75 Å², and the emptied site is -0.3 Å above the bottom cation plane. It has doubts on a distorted electrode.", "r²SCAN+rVV10": 3.72, "PBEsol": 3.26, "LDA": 3.69, "RPBE": 2.77}, {"member": "in the outermost layer at the top face", "note": "There is one in 75 Å², and the emptied site is 16.9 Å above the bottom cation plane. It has doubts on a distorted electrode.", "r²SCAN+rVV10": 3.81, "PBEsol": 3.2, "LDA": 3.73, "RPBE": 2.56}], "agreement": {"margin": 0.05, "all methods": {"on_each_member's_sign": {"agree": 2, "disagree": 0}, "on_each_pair's_order": {"agree": 0, "disagree": 1}}, "PBEsol against r²SCAN+rVV10": {"on_each_member's_sign": {"agree": 2, "disagree": 0}, "on_each_pair's_order": {"agree": 0, "disagree": 1}, "mean_difference": -0.535, "mean_absolute_difference_as_percent_of_the_mean_size": 14.2, "mean_absolute_difference_in_changes_between_members_as_percent_of_their_mean_size": 166.7}, "LDA against r²SCAN+rVV10": {"on_each_member's_sign": {"agree": 2, "disagree": 0}, "on_each_pair's_order": {"agree": 0, "disagree": 0, "too_close_to_tell": 1}, "mean_difference": -0.055, "mean_absolute_difference_as_percent_of_the_mean_size": 1.5, "mean_absolute_difference_in_changes_between_members_as_percent_of_their_mean_size": 55.6}, "RPBE against r²SCAN+rVV10": {"on_each_member's_sign": {"agree": 2, "disagree": 0}, "on_each_pair's_order": {"agree": 0, "disagree": 1}, "mean_difference": -1.1, "mean_absolute_difference_as_percent_of_the_mean_size": 29.2, "mean_absolute_difference_in_changes_between_members_as_percent_of_their_mean_size": 333.3}}}]}